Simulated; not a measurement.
{"formula": "MgPt2Al9", "space_group": "I4_1/amd", "property": "plasma frequency and Fermi velocity", "method": {"name": "r²SCAN", "program": "The DFT code and BoltzTraP2 26.3.1", "known_error": "In our tests on 28 metals, its plasma frequencies missed the measured ones by 13% in the median and were mostly too high, most of all in the magnets Fe and FeSn, at 1.7 and 2.6 times the measured."}, "notes": ["BoltzTraP2 interpolated the bands from 943 irreducible k-points. The sums over the Fermi surface are at 300 K, without spin–orbit coupling. The plasma frequency is Drude's, unscreened. All electrons are taken to have one mean free path λ, which isn't calculated. Correlations that make electrons heavier are left out."], "values": {"plasma_frequency_eV": 3.5, "rms_fermi_velocity_1e5_m_per_s": 6.03, "resistivity_times_mean_free_path_1e-16_ohm_m2": 25.6, "lowest_plasma_frequency_eV": 3.16, "highest_plasma_frequency_eV": 3.66, "resistivity_times_mean_free_path_along_best_axis_1e-16_ohm_m2": 23.0, "resistivity_times_mean_free_path_along_worst_axis_1e-16_ohm_m2": 32.8}, "structure": {"origin_choice": 2, "cell": {"a": 10.917, "c": 6.704}, "sites": [["Mg", "4a", 0, 0.75, 0.125], ["Pt", "8d", 0, 0, 0.5], ["Al", "4b", 0, 0.25, 0.375], ["Al", "32i", 0.1205, 0.0571, 0.1734]], "relaxed_in": "r²SCAN", "starting_structure": "a guess, made by putting other elements into a known structure and scaling its cell"}, "ground_state": {"method": "r²SCAN", "program": "dft", "energy_above_hull_meV_per_atom": 114, "magnetic_order": "none"}, "notes_on_the_results": {"notes": ["The plasma frequency is 3.66 eV in the ab plane and 3.16 along c, with a root mean square of 3.50. On their own k-mesh, these sums have 0.21 states per eV and atom at the Fermi level.", "The resistivity times λ is 23.0 × 10⁻¹⁶ Ω m² in the ab plane and 32.8 along c, with a harmonic mean of 25.6."]}, "run_times": {"this_property": ["r²SCAN single point with band energies, 9 runs (24 atoms, 108 k-points): from 8 s (bands at 29 k-points) to 53 s (bands at 943 k-points) on 16 vCPUs (AMD EPYC), summing to 3.3 min.", "BoltzTraP2, band interpolation and Boltzmann transport, 5 runs (24 atoms): from 3 s (7 bands, 29 irreducible k-points) to 9 s (8 bands, 943 irreducible k-points) on 4 vCPUs (Intel Xeon), summing to 25 s.", "Together these used 55 vCPU-minutes."]}}